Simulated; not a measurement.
{"formula": "Ba3MgPt2O9", "space_group": "P6_3/mmc", "property": "band gap", "method": {"name": "HSE06, without phonons or spin–orbit coupling", "program": "The DFT code, with its own PAW data", "known_error": "We have no test on such magnets, and in our tests on 44 magnetic insulators of 3d metals HSE06 missed the measured gap by 0.7 eV on average."}, "notes": ["HSE06 with spin–orbit coupling isn't set up here for magnets.", "Spin–orbit coupling, which is left out, may change this gap.", "The remaining notes are on the crystal's structure and ground state.", "Without a U, r²SCAN can turn an insulating oxide or halide with moments into a metal.", "r²SCAN can give a metal moments that are too large, or that the real one lacks, and can choose the wrong order."], "caution": "Some of these results are doubtful; see the notes after them.", "structure": {"cell": {"a": 5.774, "c": 14.391}, "sites": [["Ba", "2b", 0, 0, 0.25], ["Ba", "4f", "1/3", "2/3", 0.085], ["Mg", "2a", 0, 0, 0], ["Pt", "4f", "1/3", "2/3", 0.6549], ["O", "6h", 0.516, 0.032, 0.25], ["O", "12k", 0.1699, 0.3398, 0.5809]], "relaxed_in": "r²SCAN", "starting_structure": "a guess, made by putting other elements into another crystal's structure, and relaxing or resizing it with learned potentials"}, "values": {"band_gap_eV": 0.43, "gap_type": null, "least_direct_gap_eV": null, "band_gap_with_spin_orbit_eV": null, "sizes_of_the_largest_moments_within_atomic_spheres_μB": {"Pt": 0.35, "O": 0.24}}, "ground_state": {"method": "r²SCAN", "program": "dft", "energy_above_hull_meV_per_atom": 0, "band_gap_eV": 0.0, "band_gap_with_spin_orbit_eV": 0.0, "magnetic_order": "ferromagnetic"}, "notes_on_the_results": {"notes": ["By itself the majority spin has a gap of 3.57 eV, and the minority spin one of 0.43.", "The band edges were sought over the whole zone, but the least direct gap wasn't.", "HSE06's state is the lowest that the DFT code found in a search among other orbitals, spin states and valences, in the ground state's cell and magnetic order.", "It lies 2.3 meV per atom below the state that HSE06 reaches without a search, which has no gap.", "Atoms of O whose moments are alike in size in r²SCAN, at about 0.17 μB, have from 0.06 to 0.24 μB in it.", "Its electrons have less symmetry than the structure, which wasn't relaxed in that state.", "A distortion would probably widen the gap.", "The search can miss a lower state, and doesn't try orders of the charges or orbitals that need a larger cell.", "The gap is from a k-mesh of 50 points, and changes by under 1% on one of 147.", "HSE06 can hold up moments and open a false gap in a compound of a 4d or 5d metal that is really a metal, as many ruthenates and molybdates are.", "The remaining notes are on the crystal's structure and ground state.", "The Pt ions lie on a symmetry axis and, by a rough count from the net moment, may have their d level partly filled. Uniform strains that split it led to no clearly lower state, but no run started from a Jahn–Teller distortion that alternates from ion to ion. So r²SCAN could have missed a gap that needs such a distortion, or an order of the orbitals or charges.", "The ground state's Fermi level lies about 0.4 eV below a gap of about 1.9 eV, with 4 holes between them for every 30 atoms.", "The moments vanish in a run with spin–orbit coupling, so the magnetic order that is given may exist only without it."]}, "run_times": {"this_property": ["HSE06 single point (30 atoms, 50 k-points, spin-polarised): 1.7 min on 16 vCPUs (Intel Xeon).", "HSE06 search for a lower state of the electrons (30 atoms, 50 k-points, spin-polarised): 69 min on 16 vCPUs (Intel Xeon).", "HSE06 single point with a search for the band edges (30 atoms, 50 k-points, spin-polarised): 1.9 min on 16 vCPUs (Intel Xeon).", "HSE06 single point with a search for the band edges, on a denser k-mesh (30 atoms, 147 k-points, spin-polarised): 8.2 min on 16 vCPUs (Intel Xeon).", "Together these used 22 vCPU-hours."]}}